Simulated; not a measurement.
{"series": "Paramagnetic defects on a site of Hf in Hf₀.₅Zr₀.₅O₂ in hafnia's polar orthorhombic form, with Hf and Zr in alternate (001) planes, at the charge 0", "what_changes": "what is there (a small v is a vacancy)", "about": "These values are gathered from the members' own records, and the series may have further members that aren't given here. A pair of members is compared in the methods that have both. The methods disagree on it if two put it in opposite orders, each by more than any stated margin, and it's otherwise too close to tell if one is within that margin. Signs are counted likewise. A percentage is null where the mean size is within the margin. Agreement between methods doesn't show that they're right.", "quantities": [{"quantity": "the principal hyperfine coupling of ¹⁷⁷Hf, for the shell and along the axis where it's largest in HSE06, in MHz", "methods_and_checks": ["These are calculated by DFT in VASP, in HSE06, a dielectric-dependent PBE0, r²SCAN and PBEsol, all at HSE06's static structure, with no spin–orbit coupling. Even in the hybrids, a small isotropic part can be off by tens of per cent or more for that reason, as each record's tests on radicals show. Each cell has one k-point. For the same spin density a coupling goes as 1/S. Against measured couplings, HSE06's median error in size was 7% for nuclei other than transition-metal guests' own, which passed our check, and 39% for those, which missed it: d³ and d⁵ ions were too small, and the d⁷ and d⁸ ions of Co, Ni and Cu too large."], "members": [{"member": "Ag_Hf, S = 1/2", "note": "a small coupling of Zr is rough", "HSE06": -9.89, "DD-PBE0": -9.24, "r²SCAN": -8.4, "PBEsol": -6.33}, {"member": "Al_Hf, S = 1/2", "note": "a small coupling of Zr is rough; perhaps not the lowest state", "HSE06": -10.8, "DD-PBE0": -10.6, "r²SCAN": -11.2, "PBEsol": -10.1}, {"member": "Au_Hf, S = 1/2", "note": "a small coupling of Zr is rough", "HSE06": -2.59, "DD-PBE0": -2.56, "r²SCAN": -2.69, "PBEsol": -2.64}, {"member": "Co_Hf, S = 5/2", "note": "a small coupling of Zr is rough; perhaps not the lowest state", "HSE06": -2.37, "DD-PBE0": -2.3, "r²SCAN": -2.18, "PBEsol": -1.4}, {"member": "Cr_Hf, S = 1", "note": "a small coupling of Zr is rough; a core term was replaced from the other methods", "HSE06": 1.87, "DD-PBE0": 1.82, "r²SCAN": 1.81, "PBEsol": 1.71}, {"member": "Cu_Hf, S = 3/2", "note": "another state is close; a small coupling of Zr is rough; the PAW file's error in its metal's a is large; perhaps not the lowest state", "HSE06": -4.3, "DD-PBE0": -4.13, "r²SCAN": -4.28, "PBEsol": -3.21}, {"member": "Fe_Hf, S = 3", "note": "a small coupling of Zr is rough; perhaps not the lowest state", "HSE06": -2.06, "DD-PBE0": -1.98, "r²SCAN": -2.01, "PBEsol": -1.48}, {"member": "Ga_Hf, S = 1/2", "note": "a small coupling of Zr is rough; perhaps not the lowest state", "HSE06": -13.4, "DD-PBE0": -13.0, "r²SCAN": -13.5, "PBEsol": -11.4}, {"member": "La_Hf, S = 1/2", "note": "a small coupling of Zr is rough; perhaps not the lowest state", "HSE06": -24.6, "DD-PBE0": -23.3, "r²SCAN": -22.8, "PBEsol": -18.2}, {"member": "Mn_Hf, S = 3/2", "note": "a small coupling of Zr is rough", "HSE06": 2.49, "DD-PBE0": 2.48, "r²SCAN": 2.42, "PBEsol": 2.63}, {"member": "Rh_Hf, S = 1/2", "note": "a small coupling of Zr is rough", "HSE06": 3.52, "DD-PBE0": 3.67, "r²SCAN": 3.58, "PBEsol": 4.23}, {"member": "Sb_Hf, S = 1/2", "note": "a small coupling of Zr is rough; never the lowest charge", "HSE06": 5.52, "DD-PBE0": 5.72, "r²SCAN": 4.95, "PBEsol": 5.86}, {"member": "Sc_Hf, S = 1/2", "note": "a small coupling of Zr is rough; perhaps not the lowest state", "HSE06": -16.5, "DD-PBE0": -16.0, "r²SCAN": -16.1, "PBEsol": -12.4}, {"member": "Ta_Hf, S = 1/2", "note": "a small coupling of Zr is rough; the PAW file's error in its metal's a is large", "HSE06": 2.82, "DD-PBE0": 2.91, "r²SCAN": 2.87, "PBEsol": 3.62}, {"member": "W_Hf, S = 1", "note": "a small coupling of Zr is rough; the PAW file's error in its metal's a is large", "HSE06": 7.47, "DD-PBE0": 7.66, "r²SCAN": 7.42, "PBEsol": 8.73}, {"member": "Y_Hf, S = 1/2", "note": "a small coupling of Zr is rough; perhaps not the lowest state", "HSE06": -23.4, "DD-PBE0": -22.3, "r²SCAN": -21.6, "PBEsol": -17.0}], "agreement": {"margin": 1.0, "all methods": {"on_each_member's_sign": {"agree": 16, "disagree": 0}, "on_each_pair's_order": {"agree": 109, "disagree": 0, "too_close_to_tell": 11}}, "DD-PBE0 against HSE06": {"on_each_member's_sign": {"agree": 16, "disagree": 0}, "on_each_pair's_order": {"agree": 111, "disagree": 0, "too_close_to_tell": 9}, "mean_difference": 0.317, "mean_absolute_difference_as_percent_of_the_mean_size": 3.9, "mean_absolute_difference_in_changes_between_members_as_percent_of_their_mean_size": 3.5}, "r²SCAN against HSE06": {"on_each_member's_sign": {"agree": 16, "disagree": 0}, "on_each_pair's_order": {"agree": 112, "disagree": 0, "too_close_to_tell": 8}, "mean_difference": 0.282, "mean_absolute_difference_as_percent_of_the_mean_size": 5.4, "mean_absolute_difference_in_changes_between_members_as_percent_of_their_mean_size": 6.4}, "PBEsol against HSE06": {"on_each_member's_sign": {"agree": 16, "disagree": 0}, "on_each_pair's_order": {"agree": 110, "disagree": 0, "too_close_to_tell": 10}, "mean_difference": 1.8, "mean_absolute_difference_as_percent_of_the_mean_size": 21.9, "mean_absolute_difference_in_changes_between_members_as_percent_of_their_mean_size": 19.5}}}, {"quantity": "the principal hyperfine coupling of ¹⁷O, for the shell and along the axis where it's largest in HSE06, in MHz", "methods_and_checks": ["These are calculated by DFT in VASP, in HSE06, a dielectric-dependent PBE0, r²SCAN and PBEsol, all at HSE06's static structure, with no spin–orbit coupling. Even in the hybrids, a small isotropic part can be off by tens of per cent or more for that reason, as each record's tests on radicals show. Each cell has one k-point. For the same spin density a coupling goes as 1/S. Against measured couplings, HSE06's median error in size was 7% for nuclei other than transition-metal guests' own, which passed our check, and 39% for those, which missed it: d³ and d⁵ ions were too small, and the d⁷ and d⁸ ions of Co, Ni and Cu too large."], "members": [{"member": "Ag_Hf, S = 1/2", "note": "a small coupling of Zr is rough", "HSE06": -228.0, "DD-PBE0": -218.0, "r²SCAN": -242.0, "PBEsol": -168.0}, {"member": "Al_Hf, S = 1/2", "note": "a small coupling of Zr is rough; perhaps not the lowest state", "HSE06": -297.0, "DD-PBE0": -286.0, "r²SCAN": -321.0, "PBEsol": -211.0}, {"member": "Au_Hf, S = 1/2", "note": "a small coupling of Zr is rough", "HSE06": -217.0, "DD-PBE0": -208.0, "r²SCAN": -223.0, "PBEsol": -165.0}, {"member": "Co_Hf, S = 5/2", "note": "a small coupling of Zr is rough; perhaps not the lowest state", "HSE06": -66.7, "DD-PBE0": -64.5, "r²SCAN": -65.9, "PBEsol": -33.7}, {"member": "Cr_Hf, S = 1", "note": "a small coupling of Zr is rough; a core term was replaced from the other methods", "HSE06": 19.0, "DD-PBE0": 17.7, "r²SCAN": 17.5, "PBEsol": 14.3}, {"member": "Cu_Hf, S = 3/2", "note": "another state is close; a small coupling of Zr is rough; the PAW file's error in its metal's a is large; perhaps not the lowest state", "HSE06": -111.0, "DD-PBE0": -108.0, "r²SCAN": -122.0, "PBEsol": -77.7}, {"member": "Fe_Hf, S = 3", "note": "a small coupling of Zr is rough; perhaps not the lowest state", "HSE06": -54.3, "DD-PBE0": -52.5, "r²SCAN": -58.5, "PBEsol": -38.0}, {"member": "Ga_Hf, S = 1/2", "note": "a small coupling of Zr is rough; perhaps not the lowest state", "HSE06": -299.0, "DD-PBE0": -288.0, "r²SCAN": -316.0, "PBEsol": -200.0}, {"member": "La_Hf, S = 1/2", "note": "a small coupling of Zr is rough; perhaps not the lowest state", "HSE06": -237.0, "DD-PBE0": -227.0, "r²SCAN": -245.0, "PBEsol": -173.0}, {"member": "Mn_Hf, S = 3/2", "note": "a small coupling of Zr is rough", "HSE06": 11.4, "DD-PBE0": 10.4, "r²SCAN": 6.86, "PBEsol": 8.53}, {"member": "Rh_Hf, S = 1/2", "note": "a small coupling of Zr is rough", "HSE06": -59.4, "DD-PBE0": -57.9, "r²SCAN": -63.0, "PBEsol": -49.0}, {"member": "Sb_Hf, S = 1/2", "note": "a small coupling of Zr is rough; never the lowest charge", "HSE06": -130.0, "DD-PBE0": -127.0, "r²SCAN": -131.0, "PBEsol": -111.0}, {"member": "Sc_Hf, S = 1/2", "note": "a small coupling of Zr is rough; perhaps not the lowest state", "HSE06": -292.0, "DD-PBE0": -281.0, "r²SCAN": -304.0, "PBEsol": -183.0}, {"member": "Ta_Hf, S = 1/2", "note": "a small coupling of Zr is rough; the PAW file's error in its metal's a is large", "HSE06": 8.5, "DD-PBE0": 8.2, "r²SCAN": 4.02, "PBEsol": 7.55}, {"member": "W_Hf, S = 1", "note": "a small coupling of Zr is rough; the PAW file's error in its metal's a is large", "HSE06": 6.91, "DD-PBE0": 6.75, "r²SCAN": 2.04, "PBEsol": 7.15}, {"member": "Y_Hf, S = 1/2", "note": "a small coupling of Zr is rough; perhaps not the lowest state", "HSE06": -247.0, "DD-PBE0": -235.0, "r²SCAN": -251.0, "PBEsol": -168.0}], "agreement": {"margin": 1.0, "all methods": {"on_each_member's_sign": {"agree": 16, "disagree": 0}, "on_each_pair's_order": {"agree": 113, "disagree": 4, "too_close_to_tell": 3}}, "DD-PBE0 against HSE06": {"on_each_member's_sign": {"agree": 16, "disagree": 0}, "on_each_pair's_order": {"agree": 120, "disagree": 0}, "mean_difference": 5.17, "mean_absolute_difference_as_percent_of_the_mean_size": 3.9, "mean_absolute_difference_in_changes_between_members_as_percent_of_their_mean_size": 4.1}, "r²SCAN against HSE06": {"on_each_member's_sign": {"agree": 16, "disagree": 0}, "on_each_pair's_order": {"agree": 119, "disagree": 1}, "mean_difference": -7.46, "mean_absolute_difference_as_percent_of_the_mean_size": 5.3, "mean_absolute_difference_in_changes_between_members_as_percent_of_their_mean_size": 5.1}, "PBEsol against HSE06": {"on_each_member's_sign": {"agree": 16, "disagree": 0}, "on_each_pair's_order": {"agree": 113, "disagree": 4, "too_close_to_tell": 3}, "mean_difference": 40.8, "mean_absolute_difference_as_percent_of_the_mean_size": 29.3, "mean_absolute_difference_in_changes_between_members_as_percent_of_their_mean_size": 31.8}}}, {"quantity": "the principal hyperfine coupling of ⁹¹Zr, for the shell and along the axis where it's largest in HSE06, in MHz", "methods_and_checks": ["These are calculated by DFT in VASP, in HSE06, a dielectric-dependent PBE0, r²SCAN and PBEsol, all at HSE06's static structure, with no spin–orbit coupling. Even in the hybrids, a small isotropic part can be off by tens of per cent or more for that reason, as each record's tests on radicals show. Each cell has one k-point. For the same spin density a coupling goes as 1/S. Against measured couplings, HSE06's median error in size was 7% for nuclei other than transition-metal guests' own, which passed our check, and 39% for those, which missed it: d³ and d⁵ ions were too small, and the d⁷ and d⁸ ions of Co, Ni and Cu too large."], "members": [{"member": "Ag_Hf, S = 1/2", "note": "a small coupling of Zr is rough", "HSE06": 14.0, "DD-PBE0": 12.5, "r²SCAN": 12.4, "PBEsol": 9.81}, {"member": "Al_Hf, S = 1/2", "note": "a small coupling of Zr is rough; perhaps not the lowest state", "HSE06": 5.57, "DD-PBE0": 5.84, "r²SCAN": 5.05, "PBEsol": 4.33}, {"member": "Au_Hf, S = 1/2", "note": "a small coupling of Zr is rough", "HSE06": 7.59, "DD-PBE0": 6.93, "r²SCAN": 6.88, "PBEsol": 6.25}, {"member": "Co_Hf, S = 5/2", "note": "a small coupling of Zr is rough; perhaps not the lowest state", "HSE06": -3.13, "DD-PBE0": -3.25, "r²SCAN": -3.23, "PBEsol": -3.65}, {"member": "Cr_Hf, S = 1", "note": "a small coupling of Zr is rough; a core term was replaced from the other methods", "HSE06": -5.64, "DD-PBE0": -5.77, "r²SCAN": -5.36, "PBEsol": -6.77}, {"member": "Cu_Hf, S = 3/2", "note": "another state is close; a small coupling of Zr is rough; the PAW file's error in its metal's a is large; perhaps not the lowest state", "HSE06": -4.98, "DD-PBE0": -5.05, "r²SCAN": -4.99, "PBEsol": -5.42}, {"member": "Fe_Hf, S = 3", "note": "a small coupling of Zr is rough; perhaps not the lowest state", "HSE06": -2.01, "DD-PBE0": -2.09, "r²SCAN": -2.14, "PBEsol": -2.53}, {"member": "Ga_Hf, S = 1/2", "note": "a small coupling of Zr is rough; perhaps not the lowest state", "HSE06": 6.73, "DD-PBE0": 6.18, "r²SCAN": 5.94, "PBEsol": 5.36}, {"member": "La_Hf, S = 1/2", "note": "a small coupling of Zr is rough; perhaps not the lowest state", "HSE06": 5.78, "DD-PBE0": 5.47, "r²SCAN": 5.42, "PBEsol": 5.04}, {"member": "Mn_Hf, S = 3/2", "note": "a small coupling of Zr is rough", "HSE06": -3.59, "DD-PBE0": -3.7, "r²SCAN": -3.58, "PBEsol": -4.59}, {"member": "Rh_Hf, S = 1/2", "note": "a small coupling of Zr is rough", "HSE06": -17.6, "DD-PBE0": -17.8, "r²SCAN": -17.8, "PBEsol": -18.4}, {"member": "Sb_Hf, S = 1/2", "note": "a small coupling of Zr is rough; never the lowest charge", "HSE06": 3.94, "DD-PBE0": 4.1, "r²SCAN": 4.08, "PBEsol": 3.89}, {"member": "Sc_Hf, S = 1/2", "note": "a small coupling of Zr is rough; perhaps not the lowest state", "HSE06": 8.84, "DD-PBE0": 8.3, "r²SCAN": 7.96, "PBEsol": 6.55}, {"member": "Ta_Hf, S = 1/2", "note": "a small coupling of Zr is rough; the PAW file's error in its metal's a is large", "HSE06": -8.22, "DD-PBE0": -8.58, "r²SCAN": -7.33, "PBEsol": -7.75}, {"member": "W_Hf, S = 1", "note": "a small coupling of Zr is rough; the PAW file's error in its metal's a is large", "HSE06": -7.31, "DD-PBE0": -7.48, "r²SCAN": -6.59, "PBEsol": -8.43}, {"member": "Y_Hf, S = 1/2", "note": "a small coupling of Zr is rough; perhaps not the lowest state", "HSE06": 5.5, "DD-PBE0": 5.14, "r²SCAN": 5.09, "PBEsol": 4.82}], "agreement": {"margin": 1.0, "all methods": {"on_each_member's_sign": {"agree": 16, "disagree": 0}, "on_each_pair's_order": {"agree": 105, "disagree": 0, "too_close_to_tell": 15}}, "DD-PBE0 against HSE06": {"on_each_member's_sign": {"agree": 16, "disagree": 0}, "on_each_pair's_order": {"agree": 111, "disagree": 0, "too_close_to_tell": 9}, "mean_difference": -0.296, "mean_absolute_difference_as_percent_of_the_mean_size": 5.1, "mean_absolute_difference_in_changes_between_members_as_percent_of_their_mean_size": 4.5}, "r²SCAN against HSE06": {"on_each_member's_sign": {"agree": 16, "disagree": 0}, "on_each_pair's_order": {"agree": 109, "disagree": 0, "too_close_to_tell": 11}, "mean_difference": -0.229, "mean_absolute_difference_as_percent_of_the_mean_size": 7.0, "mean_absolute_difference_in_changes_between_members_as_percent_of_their_mean_size": 7.5}, "PBEsol against HSE06": {"on_each_member's_sign": {"agree": 16, "disagree": 0}, "on_each_pair's_order": {"agree": 106, "disagree": 0, "too_close_to_tell": 14}, "mean_difference": -1.06, "mean_absolute_difference_as_percent_of_the_mean_size": 16.2, "mean_absolute_difference_in_changes_between_members_as_percent_of_their_mean_size": 11.1}}}]}